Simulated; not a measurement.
{"series": "added HF, on α-quartz SiO₂(0001) with 9.7 geminal silanols per nm²", "what_changes": "the coverage", "about": "These values are gathered from the members' own records, and the series may have further members that aren't given here. A pair of members is compared in the methods that have both. The methods disagree on it if two put it in opposite orders, each by more than any stated margin, and it's otherwise too close to tell if one is within that margin. Signs are counted likewise. A percentage is null where the mean size is within the margin. Agreement between methods doesn't show that they're right.", "quantities": [{"quantity": "the mean energy of HF(g) → HF(surface, split or whole), in eV", "methods_and_checks": ["r²SCAN+rVV10, on the lowest structures that a search on learned potentials and DFT's relaxations found. A mean or a change counts from the starting surface. RPBE, rev-vdW-DF2 and HSE06 are single points on the r²SCAN+rVV10 structures and lattice, and of those only rev-vdW-DF2 has dispersion. The cell keeps the untreated lattice, so a modified layer can be strained. Energies have no zero-point, thermal or spin–orbit terms, and none is a barrier. These values haven't been checked against measurements."], "members": [{"member": "0.7 per nm², or 1/7 for each (1×1) cell of the unreconstructed face", "note": "The added atoms lie on the surface, and break none of its back bonds. Still whole: 0 of the 1 HF. Formed, and still on the surface: 1 H₂O.", "r²SCAN+rVV10": -0.73, "RPBE": -0.49, "rev-vdW-DF2": -0.63, "HSE06": -0.6}, {"member": "1.4 per nm², or 2/7 for each (1×1) cell of the unreconstructed face", "note": "The added atoms lie on the surface, and break none of its back bonds. Still whole: 0 of the 2 HF. Formed, and still on the surface: 2 H₂O.", "r²SCAN+rVV10": -0.74, "RPBE": -0.52, "rev-vdW-DF2": -0.64, "HSE06": -0.6}, {"member": "2.8 per nm², or 4/7 for each (1×1) cell of the unreconstructed face", "note": "The added atoms lie on the surface, and break none of its back bonds. Still whole: 0 of the 4 HF. Formed, and still on the surface: 4 H₂O.", "r²SCAN+rVV10": -0.78, "RPBE": -0.55, "rev-vdW-DF2": -0.69, "HSE06": -0.66}, {"member": "4.2 per nm², or 6/7 for each (1×1) cell of the unreconstructed face", "note": "Back bonds broken in the cell: 1. Added atoms that lie beneath a neighbour, other than H on N, O or a halogen: 0. Atoms other than H, N, O, S and halogens that lie over 1.2 Å from the starting places that they best match: 1 Si (up to 1.4 Å). Still whole: 0 of the 6 HF. New bonds to the starting surface's terminal groups aren't counted, though those can take part. A structure with no broken back bond, and no added atom beneath a neighbour, is within 0.01 eV for each added atom, which is too near to rank. Formed, and still on the surface: 5 H₂O.", "r²SCAN+rVV10": -0.78, "RPBE": -0.54, "rev-vdW-DF2": -0.69, "HSE06": -0.64}, {"member": "5.6 per nm², or 8/7 for each (1×1) cell of the unreconstructed face", "note": "The added atoms lie on the surface, and break none of its back bonds. Still whole: 0 of the 8 HF. Formed, and still on the surface: 6 H₂O and 1 H₃O⁺.", "r²SCAN+rVV10": -0.75, "RPBE": -0.45, "rev-vdW-DF2": -0.64, "HSE06": -0.59}], "agreement": {"margin": 0.03, "all methods": {"on_each_member's_sign": {"agree": 5, "disagree": 0}, "on_each_pair's_order": {"agree": 2, "disagree": 0, "too_close_to_tell": 8}}, "RPBE against r²SCAN+rVV10": {"on_each_member's_sign": {"agree": 5, "disagree": 0}, "on_each_pair's_order": {"agree": 2, "disagree": 0, "too_close_to_tell": 8}, "mean_difference": 0.246, "mean_absolute_difference_as_percent_of_the_mean_size": 32.5, "mean_absolute_difference_in_changes_between_members_as_percent_of_their_mean_size": null}, "rev-vdW-DF2 against r²SCAN+rVV10": {"on_each_member's_sign": {"agree": 5, "disagree": 0}, "on_each_pair's_order": {"agree": 4, "disagree": 0, "too_close_to_tell": 6}, "mean_difference": 0.098, "mean_absolute_difference_as_percent_of_the_mean_size": 13.0, "mean_absolute_difference_in_changes_between_members_as_percent_of_their_mean_size": null}, "HSE06 against r²SCAN+rVV10": {"on_each_member's_sign": {"agree": 5, "disagree": 0}, "on_each_pair's_order": {"agree": 4, "disagree": 0, "too_close_to_tell": 6}, "mean_difference": 0.138, "mean_absolute_difference_as_percent_of_the_mean_size": 18.3, "mean_absolute_difference_in_changes_between_members_as_percent_of_their_mean_size": null}}}, {"quantity": "the rise of the vacuum level over the slab's inside, in eV", "methods_and_checks": [{"for": ["0.7 per nm², or 1/7 for each (1×1) cell of the unreconstructed face", "1.4 per nm², or 2/7 for each (1×1) cell of the unreconstructed face", "2.8 per nm², or 4/7 for each (1×1) cell of the unreconstructed face", "5.6 per nm², or 8/7 for each (1×1) cell of the unreconstructed face"], "about": "r²SCAN+rVV10, on the lowest structures that a search on learned potentials and DFT's relaxations found. A mean or a change counts from the starting surface. RPBE, rev-vdW-DF2 and HSE06 are single points on the r²SCAN+rVV10 structures and lattice, and of those only rev-vdW-DF2 has dispersion. The cell keeps the untreated lattice, so a modified layer can be strained. Energies have no zero-point, thermal or spin–orbit terms, and none is a barrier. These values haven't been checked against measurements."}, {"for": ["4.2 per nm², or 6/7 for each (1×1) cell of the unreconstructed face"], "about": "r²SCAN+rVV10, on the lowest structures that a search on learned potentials and DFT's relaxations found. A mean or a change counts from the starting surface. RPBE, rev-vdW-DF2 and HSE06 are single points on the r²SCAN+rVV10 structures and lattice, and of those only rev-vdW-DF2 has dispersion. The cell keeps the untreated lattice, so a modified layer can be strained. Energies have no zero-point, thermal or spin–orbit terms, and none is a barrier. These values haven't been checked against measurements. A rebuilt layer's shift of levels depends on the structure that its search ended in, which all the methods share. In 76 such layers a second search moved it by a mean 22% (0.24 eV) in r²SCAN+rVV10, and by up to 2 eV, with a change of sign. It moved 78 plain overlayers' shifts by a mean 4%, and seven of those by 0.05 to 0.5 eV."}], "members": [{"member": "0.7 per nm², or 1/7 for each (1×1) cell of the unreconstructed face", "r²SCAN+rVV10": -0.26, "RPBE": -0.25, "rev-vdW-DF2": -0.25, "HSE06": -0.26}, {"member": "1.4 per nm², or 2/7 for each (1×1) cell of the unreconstructed face", "r²SCAN+rVV10": -0.34, "RPBE": -0.33, "rev-vdW-DF2": -0.34, "HSE06": -0.34}, {"member": "2.8 per nm², or 4/7 for each (1×1) cell of the unreconstructed face", "r²SCAN+rVV10": -0.05, "RPBE": -0.04, "rev-vdW-DF2": -0.05, "HSE06": -0.03}, {"member": "4.2 per nm², or 6/7 for each (1×1) cell of the unreconstructed face", "r²SCAN+rVV10": -0.49, "RPBE": -0.47, "rev-vdW-DF2": -0.49, "HSE06": -0.47}, {"member": "5.6 per nm², or 8/7 for each (1×1) cell of the unreconstructed face", "r²SCAN+rVV10": -0.07, "RPBE": -0.09, "rev-vdW-DF2": -0.06, "HSE06": -0.06}], "agreement": {"margin": 0.03, "all methods": {"on_each_member's_sign": {"agree": 4, "disagree": 0, "too_close_to_tell": 1}, "on_each_pair's_order": {"agree": 9, "disagree": 0, "too_close_to_tell": 1}}, "RPBE against r²SCAN+rVV10": {"on_each_member's_sign": {"agree": 5, "disagree": 0}, "on_each_pair's_order": {"agree": 9, "disagree": 0, "too_close_to_tell": 1}, "mean_difference": 0.006, "mean_absolute_difference_as_percent_of_the_mean_size": 5.8, "mean_absolute_difference_in_changes_between_members_as_percent_of_their_mean_size": 7.0}, "rev-vdW-DF2 against r²SCAN+rVV10": {"on_each_member's_sign": {"agree": 5, "disagree": 0}, "on_each_pair's_order": {"agree": 9, "disagree": 0, "too_close_to_tell": 1}, "mean_difference": 0.004, "mean_absolute_difference_as_percent_of_the_mean_size": 1.7, "mean_absolute_difference_in_changes_between_members_as_percent_of_their_mean_size": 2.6}, "HSE06 against r²SCAN+rVV10": {"on_each_member's_sign": {"agree": 4, "disagree": 0, "too_close_to_tell": 1}, "on_each_pair's_order": {"agree": 9, "disagree": 0, "too_close_to_tell": 1}, "mean_difference": 0.01, "mean_absolute_difference_as_percent_of_the_mean_size": 4.1, "mean_absolute_difference_in_changes_between_members_as_percent_of_their_mean_size": 5.2}}}, {"quantity": "the energy to take off H₂O(g), in eV", "methods_and_checks": ["r²SCAN+rVV10. Each value is one local removal from the lowest structure that a search found, with ligands from within 5 Å. What stays behind was only relaxed, so a value is an upper bound, and can jump by several eV between members with the atom that was within reach and how well its hole heals. All the methods share those structures, so their agreement doesn't make such a jump a trend in etching. None has been checked against a measurement. RPBE, rev-vdW-DF2 and HSE06 are single points on the r²SCAN+rVV10 structures and lattice, and of those only rev-vdW-DF2 has dispersion. The cell keeps the untreated lattice, so a modified layer can be strained. Energies have no zero-point, thermal or spin–orbit terms, and none is a barrier."], "members": [{"member": "0.7 per nm², or 1/7 for each (1×1) cell of the unreconstructed face", "note": "Bonds cut: none. It had 2 of its 2 ligands already.", "r²SCAN+rVV10": 0.71, "RPBE": 0.34, "rev-vdW-DF2": 0.65, "HSE06": 0.54}, {"member": "1.4 per nm², or 2/7 for each (1×1) cell of the unreconstructed face", "note": "Bonds cut: none. It had 2 of its 2 ligands already.", "r²SCAN+rVV10": 0.7, "RPBE": 0.36, "rev-vdW-DF2": 0.65, "HSE06": 0.53}, {"member": "2.8 per nm², or 4/7 for each (1×1) cell of the unreconstructed face", "note": "Bonds cut: none. It had 2 of its 2 ligands already.", "r²SCAN+rVV10": 0.66, "RPBE": 0.28, "rev-vdW-DF2": 0.59, "HSE06": 0.47}, {"member": "4.2 per nm², or 6/7 for each (1×1) cell of the unreconstructed face", "note": "Bonds cut: none. It had 2 of its 2 ligands already.", "r²SCAN+rVV10": 0.59, "RPBE": 0.35, "rev-vdW-DF2": 0.57, "HSE06": 0.48}, {"member": "5.6 per nm², or 8/7 for each (1×1) cell of the unreconstructed face", "note": "Bonds cut: none. It had 2 of its 2 ligands already.", "r²SCAN+rVV10": 0.7, "RPBE": 0.31, "rev-vdW-DF2": 0.63, "HSE06": 0.49}], "agreement": {"margin": 0.03, "all methods": {"on_each_member's_sign": {"agree": 5, "disagree": 0}, "on_each_pair's_order": {"agree": 2, "disagree": 2, "too_close_to_tell": 6}}, "RPBE against r²SCAN+rVV10": {"on_each_member's_sign": {"agree": 5, "disagree": 0}, "on_each_pair's_order": {"agree": 2, "disagree": 2, "too_close_to_tell": 6}, "mean_difference": -0.344, "mean_absolute_difference_as_percent_of_the_mean_size": 51.2, "mean_absolute_difference_in_changes_between_members_as_percent_of_their_mean_size": 121.4}, "rev-vdW-DF2 against r²SCAN+rVV10": {"on_each_member's_sign": {"agree": 5, "disagree": 0}, "on_each_pair's_order": {"agree": 6, "disagree": 0, "too_close_to_tell": 4}, "mean_difference": -0.054, "mean_absolute_difference_as_percent_of_the_mean_size": 8.0, "mean_absolute_difference_in_changes_between_members_as_percent_of_their_mean_size": 42.9}, "HSE06 against r²SCAN+rVV10": {"on_each_member's_sign": {"agree": 5, "disagree": 0}, "on_each_pair's_order": {"agree": 4, "disagree": 0, "too_close_to_tell": 6}, "mean_difference": -0.17, "mean_absolute_difference_as_percent_of_the_mean_size": 25.3, "mean_absolute_difference_in_changes_between_members_as_percent_of_their_mean_size": 78.6}}}, {"quantity": "the mean energy of HF(g) → HF(surface, split or whole), with the RPA, in eV", "methods_and_checks": ["r²SCAN+rVV10, as for the other mean energy. The RPA is exact exchange and the random-phase approximation's correlation on PBEsol's orbitals, in the DFT code, as single points without spin on the r²SCAN+rVV10 structures, and rSE adds renormalised single excitations. The slabs have one shifted k-point, or 2×2 where that needed a large correction, and 10 Å or more of vacuum, and the response a cutoff of 200 eV, with the DFT code's own corrections for the mesh and that cutoff. A 2×2 mesh moved three such energies by at most 2%, and six with large corrections by 1 to 22% (about 0.02 eV at most). 400 eV moved three on Si(100) by about 1%. These values haven't been checked against measurements."], "members": [{"member": "0.7 per nm², or 1/7 for each (1×1) cell of the unreconstructed face", "r²SCAN+rVV10": -0.73, "RPA": -0.64, "RPA+rSE": -0.71}, {"member": "1.4 per nm², or 2/7 for each (1×1) cell of the unreconstructed face", "r²SCAN+rVV10": -0.74, "RPA": -0.64, "RPA+rSE": -0.71}, {"member": "2.8 per nm², or 4/7 for each (1×1) cell of the unreconstructed face", "r²SCAN+rVV10": -0.78, "RPA": -0.65, "RPA+rSE": -0.74}, {"member": "4.2 per nm², or 6/7 for each (1×1) cell of the unreconstructed face", "r²SCAN+rVV10": -0.78, "RPA": -0.64, "RPA+rSE": -0.74}, {"member": "5.6 per nm², or 8/7 for each (1×1) cell of the unreconstructed face", "r²SCAN+rVV10": -0.75, "RPA": -0.59, "RPA+rSE": -0.71}], "agreement": {"margin": 0.03, "all methods": {"on_each_member's_sign": {"agree": 5, "disagree": 0}, "on_each_pair's_order": {"agree": 0, "disagree": 0, "too_close_to_tell": 10}}, "RPA against r²SCAN+rVV10": {"on_each_member's_sign": {"agree": 5, "disagree": 0}, "on_each_pair's_order": {"agree": 0, "disagree": 0, "too_close_to_tell": 10}, "mean_difference": 0.124, "mean_absolute_difference_as_percent_of_the_mean_size": 16.4, "mean_absolute_difference_in_changes_between_members_as_percent_of_their_mean_size": null}, "RPA+rSE against r²SCAN+rVV10": {"on_each_member's_sign": {"agree": 5, "disagree": 0}, "on_each_pair's_order": {"agree": 0, "disagree": 0, "too_close_to_tell": 10}, "mean_difference": 0.034, "mean_absolute_difference_as_percent_of_the_mean_size": 4.5, "mean_absolute_difference_in_changes_between_members_as_percent_of_their_mean_size": null}}}, {"quantity": "the energy to take off SiF₄(g), in eV", "methods_and_checks": ["r²SCAN+rVV10. Each value is one local removal from the lowest structure that a search found, with ligands from within 5 Å. What stays behind was only relaxed, so a value is an upper bound, and can jump by several eV between members with the atom that was within reach and how well its hole heals. All the methods share those structures, so their agreement doesn't make such a jump a trend in etching. None has been checked against a measurement. RPBE, rev-vdW-DF2 and HSE06 are single points on the r²SCAN+rVV10 structures and lattice, and of those only rev-vdW-DF2 has dispersion. The cell keeps the untreated lattice, so a modified layer can be strained. Energies have no zero-point, thermal or spin–orbit terms, and none is a barrier."], "members": [{"member": "2.8 per nm², or 4/7 for each (1×1) cell of the unreconstructed face", "note": "Bonds cut: 3 Si–O and 3 Si–F. It had 1 of its 4 ligands, and took 3 from other atoms.", "r²SCAN+rVV10": 13.64, "RPBE": 11.67, "rev-vdW-DF2": 12.46, "HSE06": 13.19}, {"member": "4.2 per nm², or 6/7 for each (1×1) cell of the unreconstructed face", "note": "Bonds cut: 3 Si–O and 3 Si–F. It had 1 of its 4 ligands, and took 3 from other atoms.", "r²SCAN+rVV10": 3.58, "RPBE": 2.48, "rev-vdW-DF2": 3.16, "HSE06": 3.09}, {"member": "5.6 per nm², or 8/7 for each (1×1) cell of the unreconstructed face", "note": "Bonds cut: 3 Si–O and 3 Si–F. It had 1 of its 4 ligands, and took 3 from other atoms.", "r²SCAN+rVV10": 3.51, "RPBE": 1.72, "rev-vdW-DF2": 3.05, "HSE06": 2.73}], "agreement": {"margin": 0.03, "all methods": {"on_each_member's_sign": {"agree": 3, "disagree": 0}, "on_each_pair's_order": {"agree": 3, "disagree": 0}}, "RPBE against r²SCAN+rVV10": {"on_each_member's_sign": {"agree": 3, "disagree": 0}, "on_each_pair's_order": {"agree": 3, "disagree": 0}, "mean_difference": -1.62, "mean_absolute_difference_as_percent_of_the_mean_size": 23.4, "mean_absolute_difference_in_changes_between_members_as_percent_of_their_mean_size": 8.6}, "rev-vdW-DF2 against r²SCAN+rVV10": {"on_each_member's_sign": {"agree": 3, "disagree": 0}, "on_each_pair's_order": {"agree": 3, "disagree": 0}, "mean_difference": -0.687, "mean_absolute_difference_as_percent_of_the_mean_size": 9.9, "mean_absolute_difference_in_changes_between_members_as_percent_of_their_mean_size": 7.5}, "HSE06 against r²SCAN+rVV10": {"on_each_member's_sign": {"agree": 3, "disagree": 0}, "on_each_pair's_order": {"agree": 3, "disagree": 0}, "mean_difference": -0.573, "mean_absolute_difference_as_percent_of_the_mean_size": 8.3, "mean_absolute_difference_in_changes_between_members_as_percent_of_their_mean_size": 3.3}}}]}